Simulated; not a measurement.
{"material": "amorphous Si₈₅Ti₉Y₆ oxide", "family": "silicate, aluminate and oxynitride glasses", "design": {"Al": 0, "Mg": 0, "Sr": 0, "La": 0, "Y": 6, "Sc": 0, "Ta": 0, "Ti": 9, "nitrogen": 0}, "nominal_atomic_percent": {"Si": 28.62, "Ti": 3.03, "Y": 2.02, "O": 66.33}, "method": "One small cell of this glass, which a learned potential quenched from the melt. r²SCAN in the DFT code relaxed the atoms without spin, in a cell whose volume the potential had set, and HSE06 was run on the result. A gap lies between a cell's highest filled and lowest empty levels at Γ, so tail and defect states count. The formation energy is from the elements' crystals and O₂ and N₂ molecules, with no correction. The quench is many orders of magnitude faster than any real melt's, and the glass has no hydrogen or pores, so a deposited film may be denser or lighter. This composition may crystallise or unmix when it is really melted.", "check_against_measurements": "None of these values has been checked against measurements.", "atoms_in_the_cell": {"O": 53, "Si": 23, "Ti": 2, "Y": 2}, "shows_crystalline_order": false, "formation_energy_ev_per_atom": -2.963, "r2scan_gap_ev": 3.001, "hse06_gap_ev": 4.308, "relaxation": {"converged": true, "steps": 14, "energy_change_ev": -0.175, "largest_force_left_ev_per_angstrom": 0.016}, "structure_from_the_learned_potential": {"cubic_cell_side_angstrom": 10.726, "positions_angstrom": {"O": [[0.59, 8.498, 7.212], [0.919, 1.699, 1.03], [1.452, 9.59, 10.519], [6.652, 6.775, 1.453], [1.12, 7.172, 4.671], [10.65, 4.714, 0.362], [8.625, 2.017, 5.125], [7.626, 8.805, 0.141], [0.297, 5.954, 7.787], [3.138, 8.697, 4.0], [4.647, 10.399, 2.732], [1.056, 1.075, 9.0], [0.456, 4.744, 5.401], [2.868, 4.074, 9.965], [4.777, 4.444, 8.145], [9.136, 10.373, 4.316], [1.859, 10.485, 2.554], [3.326, 4.181, 2.582], [0.097, 5.633, 2.842], [5.355, 2.162, 2.447], [8.845, 7.336, 7.273], [6.194, 2.627, 6.277], [2.921, 1.924, 6.972], [2.192, 7.568, 9.101], [5.078, 5.472, 10.533], [5.073, 8.209, 10.669], [3.375, 0.766, 10.173], [5.104, 2.818, 10.344], [10.348, 7.885, 9.497], [4.921, 10.413, 6.513], [1.047, 7.112, 0.835], [3.133, 0.523, 4.675], [4.174, 2.954, 4.761], [6.811, 6.044, 6.002], [5.804, 0.101, 0.081], [8.96, 4.731, 6.817], [6.331, 9.385, 8.647], [5.45, 4.754, 3.451], [0.1, 0.857, 6.079], [6.194, 0.868, 4.545], [3.578, 6.173, 4.518], [9.263, 6.433, 4.845], [7.353, 0.288, 2.361], [3.0, 7.772, 6.497], [7.422, 0.369, 6.855], [2.607, 9.933, 8.142], [9.202, 6.76, 1.08], [9.967, 10.484, 1.85], [8.237, 8.582, 2.655], [5.462, 1.122, 8.49], [0.081, 1.526, 3.555], [4.116, 6.717, 1.929], [0.409, 3.336, 7.696]], "Si": [[9.882, 1.021, 4.775], [10.308, 7.431, 7.938], [4.579, 3.322, 3.248], [2.154, 8.426, 7.704], [10.579, 4.653, 6.924], [2.137, 10.68, 9.538], [7.954, 7.71, 1.322], [1.084, 8.018, 10.241], [4.429, 4.213, 9.688], [5.212, 6.776, 0.711], [5.898, 0.689, 2.942], [0.561, 0.698, 2.202], [6.064, 10.604, 7.629], [4.931, 1.254, 10.006], [10.611, 6.011, 1.269], [8.372, 6.163, 6.201], [4.051, 5.596, 3.06], [3.17, 10.204, 3.448], [7.197, 1.522, 5.711], [0.036, 5.991, 4.396], [8.676, 10.12, 2.768], [6.206, 9.32, 10.269], [2.667, 7.495, 4.927]], "Ti": [[1.181, 1.698, 7.254], [4.243, 1.306, 5.849]], "Y": [[5.269, 4.614, 6.142], [1.055, 3.171, 10.276]]}}, "structure_relaxed_by_dft": {"cubic_cell_side_angstrom": 10.726, "positions_angstrom": {"O": [[0.656, 8.472, 7.223], [0.801, 1.628, 1.027], [1.478, 9.565, 10.501], [6.717, 6.67, 1.247], [1.165, 7.149, 4.72], [10.606, 4.76, 0.39], [8.711, 1.926, 5.094], [7.598, 8.839, 0.098], [0.309, 5.936, 7.753], [3.159, 8.68, 3.971], [4.705, 10.406, 2.768], [1.023, 1.036, 9.008], [0.409, 4.721, 5.379], [2.741, 3.969, 9.918], [4.684, 4.413, 8.147], [9.122, 10.233, 4.34], [1.915, 10.409, 2.415], [3.445, 4.21, 2.626], [0.111, 5.679, 2.854], [5.378, 2.181, 2.49], [8.884, 7.408, 7.307], [6.526, 2.9, 6.277], [2.76, 1.876, 6.915], [2.264, 7.54, 9.099], [4.872, 5.484, 10.52], [5.065, 8.216, 10.652], [3.352, 0.785, 10.168], [5.042, 2.838, 10.369], [10.421, 7.824, 9.509], [4.853, 10.478, 6.482], [1.14, 7.095, 0.849], [3.031, 0.504, 4.574], [4.25, 2.938, 4.846], [6.815, 6.241, 6.024], [5.778, 0.123, 0.035], [8.915, 4.818, 6.798], [6.253, 9.428, 8.604], [5.536, 4.76, 3.58], [0.08, 0.705, 6.126], [6.167, 0.976, 4.613], [3.629, 6.186, 4.54], [9.3, 6.529, 4.869], [7.381, 0.313, 2.436], [3.073, 7.807, 6.493], [7.366, 0.438, 6.861], [2.644, 9.92, 8.156], [9.285, 6.907, 1.08], [9.955, 10.341, 1.882], [8.069, 8.546, 2.635], [5.393, 1.185, 8.453], [0.155, 1.321, 3.592], [4.257, 6.753, 2.001], [0.273, 3.308, 7.678]], "Si": [[9.903, 0.862, 4.787], [10.358, 7.421, 7.942], [4.661, 3.343, 3.336], [2.211, 8.412, 7.715], [10.52, 4.661, 6.895], [2.146, 10.67, 9.529], [7.94, 7.717, 1.248], [1.153, 7.981, 10.238], [4.305, 4.186, 9.684], [5.21, 6.765, 0.662], [5.936, 0.726, 3.012], [0.548, 0.58, 2.171], [6.006, 10.669, 7.602], [4.9, 1.287, 9.986], [10.64, 6.059, 1.281], [8.372, 6.279, 6.212], [4.176, 5.617, 3.11], [3.19, 10.162, 3.358], [7.252, 1.619, 5.729], [0.041, 6.011, 4.415], [8.642, 10.038, 2.795], [6.176, 9.344, 10.229], [2.712, 7.492, 4.938]], "Ti": [[1.043, 1.673, 7.284], [4.058, 1.26, 5.782]], "Y": [[5.388, 4.678, 6.208], [0.9, 3.153, 10.299]]}}, "run_times": ["a learned potential's quench at 7 K/ps in LAMMPS, 4 melts to a run, 4 runs (398 to 401 atoms): 2,760 to 3,850 s each on 4 vCPUs (AMD EPYC).", "a learned potential's quench of 6 small cells in LAMMPS (80 atoms): 208 s on 4 vCPUs (AMD EPYC).", "r²SCAN relaxation, 6 runs (80 atoms): 38 to 82 s each on 16 vCPUs (Intel Xeon).", "r²SCAN single point, 6 runs (80 atoms): 7 to 19 s each on 16 vCPUs (Intel Xeon).", "HSE06 single point, 6 runs (80 atoms): 26 to 33 s each on 16 vCPUs (Intel Xeon)."]}